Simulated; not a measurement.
{"formula": "Rb2Cd2PoO6", "space_group": "C2/m", "property": "band gap", "method": {"name": "HSE06, without phonons or spin–orbit coupling, but for the values that name the coupling", "program": "dft", "known_error": "In our tests on 31 oxides and halides of Zn, Cd, Ga, In, Ge, Sn or Sb, HSE06's gap was nearly always narrower than the measured one, by 0.55 eV on average."}, "notes": ["HSE06's band edges were sought on its k-mesh, at points where the ground state's bands lie at or near their edges, and where its own levels pointed to a narrower gap. So a place that symmetry doesn't fix is usually taken from those bands, and is only rough.", "The change that spin–orbit coupling makes to the gap is from HSE06 made self-consistent with it.", "Coordinates of k are in the reciprocal axes of the conventional cell.", "The remaining notes are on the crystal's structure and ground state.", "Nearly all the compounds of Po from which the hull is built are copies of like elements' compounds, so a missing competing phase is likelier than usual."], "structure": {"cell": {"a": 5.892, "b": 9.971, "c": 6.909, "beta": 108.87}, "sites": [["Rb", "4g", 0, 0.1767, 0], ["Cd", "4h", 0, 0.3356, 0.5], ["Po", "2c", 0, 0, 0.5], ["O", "4i", 0.2304, 0, 0.3282], ["O", "8j", 0.2108, 0.1507, 0.675]], "relaxed_in": "r²SCAN", "starting_structure": "a guess, made by putting other elements into another crystal's structure, with its cell estimated from like compounds, by learned potentials and a fit to DFT's volumes"}, "values": {"band_gap_eV": 2.45, "gap_type": "indirect, but nearly direct", "valence_top_at": "near k = (0.22, 1, −0.23)", "conduction_bottom_at": "Γ", "least_direct_gap_eV": 2.47, "least_direct_gap_at": "Γ", "band_gap_with_spin_orbit_eV": 2.48, "least_direct_gap_with_spin_orbit_eV": 2.5}, "ground_state": {"method": "r²SCAN", "program": "dft", "energy_above_hull_meV_per_atom": 0, "band_gap_eV": 1.46, "band_gap_with_spin_orbit_eV": 1.49, "magnetic_order": "none"}, "run_times": {"this_property": ["HSE06 single point with band energies, 2 runs (11 atoms): 24 s (3×3×3 k-mesh, bands at 1 k-point) and 53 s (100 k-points, bands at 6 k-points) on 16 vCPUs (Intel Xeon).", "HSE06+SOC single point with band energies (11 atoms, 3×3×3 k-mesh, bands at 1 k-point): 4.1 min on 16 vCPUs (Intel Xeon).", "Together these used 86 vCPU-minutes."]}}